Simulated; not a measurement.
{"material": "Pbcn AlTaO₄(010) on Fm-3m K₂O(110)", "family": "junctions of semiconductors and insulators", "design": {"substrate": "K2O", "film": "AlTaO4", "fit": 1}, "method": "One abrupt interface between two stoichiometric slabs in vacuum, at 0 K, with the film strained to the substrate. Indices are on the axes of each space group's standard setting. Each crystal was relaxed beforehand in r²SCAN+rVV10 in VASP. The learned potential PET-MAD ranked its faces and endings, and with D3 chose the arrangement, and but for magnetic metals and some other magnets set the film's thinning and inner displacements and each slab's far face, which DFT holds as they are. r²SCAN+rVV10 in our DFT code (PAW, 480 eV, dipole correction) relaxed up to 6 Å on each side of the interface, and the same atoms of each slab alone, for up to three pairs of endings. The values are those of the pair with the highest work of separation less the cost of its two cuts, which is the potential's less what the bare slabs gain in DFT. Band edges are those of the unstrained bulk crystals in HSE06, plus any spin–orbit shift from r²SCAN in VASP, lined up by the atoms' potentials in each slab's middle, and followed to the interface along any field there.", "check_against_measurements": {"summary": "The valence offsets were compared with published measurements on 103 pairs, whatever face was measured, and the conduction offsets on 40, many of them derived from measured gaps. They were 0.91 and 0.93 eV off (root mean square). Half of the valence offsets were within 0.38 eV, but 19 missed by over 1 eV, and the worst by 3.9 eV. Sorted afterwards, those with a face that is said to be made neutral by a partly filled plane, or with a warning of a field, did no better than predicting no change, and those with a gap of over 6 eV were about 1.2 eV off. The work and the dipole are unchecked. About a fifth of the library was added after this comparison: most of its magnets, ordered alloys and semimetals, every crystal of over 24 atoms, and those with Pr, Nd or a noble gas.", "properties": {"valence offset": {"bar": "missed, with a mean error in a change of 0.92 eV, against a bar of 0.35 and 1.76 for predicting no change", "least_change_taken_as_resolved": "0.95 eV"}, "conduction offset": {"bar": "missed, with a mean error in a change of 0.70 eV, against a bar of 0.35 and 1.42 for predicting no change", "least_change_taken_as_resolved": "0.95 eV"}}}, "known_limit": "Our DFT code often warns that a k-mesh, which is shifted off Γ, lacks the crystal's symmetry. For 107 bulk crystals with that warning, the HSE06 gaps were within 0.1 eV of VASP's. Its effect on the slabs is untested.", "warnings": ["Nothing tests how far the two crystals would react in time, or whether this interface could be grown. Other faces, endings or oxygen contents can give very different values."], "substrate": {"formula": "K2O", "space_group": "Fm-3m", "lattice_lengths_A": [6.331, 6.331, 6.331], "face": "(110)", "cells_in_the_ending": 1, "outer_planes_before_relaxing": "K₂O, K₂O at 2.2 Å", "on_the_relaxed_bare_face": "each element's outermost atom lies at a depth of 0.0 Å for K and 0.3 Å for O", "hse06_gap_eV": 3.22, "r2scan_rvv10_gap_without_spin_orbit_coupling_eV": 2.21, "spin_orbit_coupling_included": false, "bare_ionisation_energy_eV": 3.21, "bare_electron_affinity_eV": -0.0}, "film": {"formula": "AlTaO4", "space_group": "Pbcn", "lattice_lengths_A": [4.462, 11.259, 4.749], "face": "(010)", "cells_in_the_ending": 1, "outer_planes_before_relaxing": "AlO₂, TaO₂ at 1.4 Å, TaO₂ at 2.9 Å", "on_the_relaxed_bare_face": "each element's outermost atom lies at a depth of 0.0 Å for O, 0.4 Å for Al and 1.2 Å for Ta", "note": "The lattice lengths are the unstrained crystal's, and the bare levels the strained film's.", "hse06_gap_eV": 4.98, "r2scan_rvv10_gap_without_spin_orbit_coupling_eV": 3.94, "spin_orbit_coupling_included": true, "bare_ionisation_energy_eV": 7.74, "bare_electron_affinity_eV": 2.75}, "fit": "4 cells of AlTaO₄(010) on 3 of K₂O(110), with [100] along [1-10], in 85.0 Å² and 273 atoms; the film is strained by +0.3% and +0.0% in the plane and +0.1% along its normal", "values": {"valence_offset_eV": -0.49, "conduction_offset_eV": 1.28, "work_of_separation_J_per_m2": 1.63, "shortest_distance_across_A": 1.82, "interface_dipole_eV": 4.04, "alignment": "straddling (type I), with the lower conduction edge in K₂O and the higher valence edge in K₂O"}, "standard_errors": {}, "definitions": {"valence_offset_eV": "The film's valence edge less the substrate's.", "conduction_offset_eV": "The film's conduction edge less the substrate's.", "work_of_separation_J_per_m2": "The energy to part the interface into two relaxed slabs, with the film still strained.", "shortest_distance_across_A": "The shortest distance between an atom of the substrate and one of the film.", "interface_dipole_eV": "How far joining raises the film's levels against the substrate's, from where a common vacuum level puts them."}, "search": ["the learned potential PET-MAD, with D3's dispersion, relaxed 32 placings, and has a work of separation of 1.75 J/m² for this one", "K₂O ends, before relaxing and in one cell of its face, in K₂O, K₂O at 2.2 Å", "AlTaO₄ ends, before relaxing and in one cell of its face, in AlO₂, TaO₂ at 1.4 Å, TaO₂ at 2.9 Å"], "other_endings": [], "bonding": "shortest distance across 1.82 Å (Al–O, the film's atom first); contacts within 1.17 times their covalent radii and 0.7 Å of both atoms' shortest: Al–O 3.5 per nm² at 1.82–1.84 Å, O–K 14.1 per nm² at 2.42–2.92 Å", "structure": {"cell_A": [[4.477, 0.0, 0.0], [0.0, 18.994, 0.0], [0.0, 0.0, 56.0]], "symbols": "K K O K K O K K O K K O K K O K K O K K O K K O K K O K K O K K O K K O K K O K K O K K O K K O K K O K K O K K O K K O K K O K K O K K O K K O K K O K K O K K O O O Al Ta O O O O Ta Al O O O O Al Ta O O O O Ta Al O O O O Al Ta O O O O Ta Al O O O O Al Ta O O O O Ta Al O O O O Al Ta O O O O Ta Al O O O O Al Ta O O O O Ta Al O O O O Al Ta O O O O Ta Al O O O O Al Ta O O O O Ta Al O O O O Al Ta O O O O Ta Al O O O O Al Ta O O O O Ta Al O O O O Al Ta O O O O Ta Al O O O O Al Ta O O O O Ta Al O O O O Al Ta O O O O Ta Al O O O O Al Ta O O O O Ta Al O O O O Al Ta O O O O Ta Al O O O O Al Ta O O O O Ta Al O O", "substrate_atoms": 81, "positions_from_the_learned_potential_A": [[2.24, 1.49, 7.35], [2.24, 4.84, 7.34], [4.47, 18.99, 7.62], [0.0, 4.73, 9.67], [4.47, 1.6, 9.67], [2.23, 3.17, 9.54], [2.24, 1.58, 11.89], [2.24, 4.75, 11.89], [0.0, 0.0, 11.89], [0.0, 4.75, 14.12], [0.0, 1.58, 14.12], [2.24, 3.17, 14.12], [2.24, 1.58, 16.36], [2.24, 4.75, 16.36], [0.0, 0.0, 16.36], [0.0, 4.75, 18.6], [0.0, 1.58, 18.6], [2.24, 3.17, 18.6], [2.21, 1.58, 20.82], [2.27, 4.75, 20.81], [4.44, 0.05, 20.92], [0.06, 4.74, 23.07], [4.44, 1.64, 23.09], [2.25, 3.18, 23.05], [2.2, 0.98, 25.3], [2.35, 5.25, 25.31], [4.12, 18.02, 25.59], [2.24, 7.82, 7.35], [2.24, 11.17, 7.34], [4.47, 6.33, 7.62], [0.0, 11.06, 9.67], [4.47, 7.93, 9.67], [2.23, 9.5, 9.54], [2.24, 7.91, 11.89], [2.24, 11.08, 11.89], [0.0, 6.33, 11.89], [0.0, 11.08, 14.12], [0.0, 7.91, 14.12], [2.24, 9.5, 14.12], [2.24, 7.91, 16.36], [2.24, 11.08, 16.36], [0.0, 6.33, 16.36], [0.0, 11.08, 18.6], [0.0, 7.91, 18.6], [2.24, 9.5, 18.6], [2.29, 7.92, 20.85], [2.22, 11.11, 20.78], [0.04, 6.3, 20.91], [4.42, 11.12, 23.05], [0.13, 8.05, 23.1], [2.27, 9.61, 22.93], [2.52, 8.37, 25.32], [2.0, 11.12, 25.26], [0.32, 7.27, 25.58], [2.24, 14.16, 7.35], [2.24, 17.5, 7.34], [4.47, 12.66, 7.62], [0.0, 17.4, 9.67], [4.47, 14.26, 9.67], [2.23, 15.83, 9.54], [2.24, 14.25, 11.89], [2.24, 17.41, 11.89], [0.0, 12.66, 11.89], [0.0, 17.41, 14.12], [0.0, 14.25, 14.12], [2.24, 15.83, 14.12], [2.24, 14.25, 16.36], [2.24, 17.41, 16.36], [0.0, 12.66, 16.36], [0.0, 17.41, 18.6], [0.0, 14.25, 18.6], [2.24, 15.83, 18.6], [2.24, 14.22, 20.78], [2.18, 17.4, 20.85], [4.47, 12.66, 20.83], [4.32, 17.28, 23.09], [0.04, 14.21, 23.05], [2.18, 15.71, 22.93], [2.44, 14.12, 25.26], [1.92, 16.89, 25.33], [4.47, 12.64, 25.48], [1.16, 16.34, 48.66], [3.27, 18.46, 48.65], [4.46, 0.78, 48.3], [2.22, 17.4, 47.47], [0.95, 18.88, 47.12], [3.49, 1.68, 47.12], [1.23, 16.56, 45.74], [3.22, 18.24, 45.74], [4.46, 0.78, 45.44], [2.22, 17.4, 44.37], [1.18, 18.95, 44.23], [3.27, 1.61, 44.23], [3.26, 18.21, 42.96], [1.18, 16.6, 42.96], [2.22, 0.78, 42.87], [4.46, 17.41, 41.71], [3.23, 1.59, 41.49], [1.21, 18.97, 41.49], [3.45, 18.21, 40.08], [0.99, 16.6, 40.08], [2.22, 0.78, 39.86], [4.46, 17.4, 38.7], [3.42, 1.59, 38.61], [1.02, 18.97, 38.61], [1.02, 16.59, 37.33], [3.42, 18.21, 37.32], [4.46, 0.78, 37.24], [2.22, 17.4, 36.07], [0.99, 18.97, 35.86], [3.45, 1.59, 35.86], [1.21, 16.6, 34.44], [3.23, 18.21, 34.44], [4.46, 0.78, 34.23], [2.22, 17.41, 33.07], [1.18, 18.97, 32.98], [3.26, 1.59, 32.98], [3.3, 18.21, 31.67], [1.19, 16.59, 31.67], [2.25, 0.75, 31.62], [0.02, 17.37, 30.4], [3.27, 1.62, 30.3], [1.29, 18.97, 30.21], [3.57, 18.37, 28.78], [0.9, 16.62, 28.69], [2.27, 0.83, 28.63], [4.35, 17.59, 27.34], [3.31, 1.92, 27.28], [1.3, 18.88, 27.39], [1.16, 11.59, 48.66], [3.27, 13.71, 48.65], [4.46, 15.02, 48.3], [2.22, 12.65, 47.47], [0.95, 14.13, 47.12], [3.49, 15.93, 47.12], [1.23, 11.81, 45.74], [3.22, 13.5, 45.74], [4.46, 15.03, 45.44], [2.22, 12.66, 44.37], [1.18, 14.2, 44.23], [3.27, 15.86, 44.23], [3.26, 13.47, 42.96], [1.18, 11.85, 42.96], [2.22, 15.03, 42.87], [4.46, 12.66, 41.71], [3.23, 15.83, 41.49], [1.21, 14.22, 41.49], [3.45, 13.46, 40.08], [0.99, 11.85, 40.08], [2.22, 15.03, 39.86], [4.46, 12.65, 38.7], [3.42, 15.84, 38.61], [1.02, 14.22, 38.61], [1.02, 11.84, 37.33], [3.42, 13.46, 37.32], [4.46, 15.03, 37.24], [2.22, 12.65, 36.07], [0.99, 14.22, 35.86], [3.45, 15.83, 35.86], [1.21, 11.85, 34.44], [3.23, 13.46, 34.44], [4.46, 15.03, 34.23], [2.22, 12.66, 33.07], [1.18, 14.22, 32.98], [3.26, 15.84, 32.98], [3.28, 13.46, 31.64], [1.17, 11.85, 31.64], [2.23, 15.01, 31.58], [4.46, 12.65, 30.36], [3.24, 15.87, 30.22], [1.22, 14.24, 30.2], [3.52, 13.53, 28.69], [0.93, 11.78, 28.69], [2.22, 15.07, 28.54], [4.46, 12.65, 27.32], [3.24, 16.05, 27.29], [1.19, 14.1, 27.34], [1.16, 6.84, 48.66], [3.27, 8.96, 48.65], [4.46, 10.28, 48.3], [2.22, 7.9, 47.47], [0.95, 9.38, 47.12], [3.49, 11.18, 47.12], [1.23, 7.06, 45.74], [3.22, 8.75, 45.74], [4.46, 10.28, 45.44], [2.22, 7.91, 44.37], [1.18, 9.45, 44.23], [3.27, 11.11, 44.23], [3.26, 8.72, 42.96], [1.18, 7.1, 42.96], [2.22, 10.28, 42.87], [4.46, 7.91, 41.71], [3.23, 11.09, 41.49], [1.21, 9.47, 41.49], [3.45, 8.71, 40.08], [0.99, 7.1, 40.08], [2.22, 10.28, 39.86], [4.46, 7.91, 38.7], [3.42, 11.09, 38.61], [1.02, 9.47, 38.61], [1.02, 7.09, 37.33], [3.42, 8.71, 37.32], [4.46, 10.28, 37.24], [2.22, 7.9, 36.07], [0.99, 9.48, 35.86], [3.45, 11.09, 35.86], [1.21, 7.1, 34.44], [3.23, 8.71, 34.44], [4.46, 10.28, 34.23], [2.22, 7.91, 33.07], [1.18, 9.47, 32.98], [3.26, 11.09, 32.98], [3.25, 8.72, 31.67], [1.14, 7.11, 31.66], [2.21, 10.29, 31.57], [4.42, 7.93, 30.4], [3.22, 11.07, 30.2], [1.21, 9.43, 30.21], [3.54, 8.69, 28.68], [0.88, 6.95, 28.78], [2.22, 10.23, 28.54], [0.09, 7.71, 27.33], [3.25, 11.21, 27.34], [1.2, 9.25, 27.28], [1.16, 2.09, 48.66], [3.27, 4.21, 48.65], [4.46, 5.53, 48.3], [2.22, 3.15, 47.47], [0.95, 4.63, 47.12], [3.49, 6.43, 47.12], [1.23, 2.32, 45.74], [3.22, 4.0, 45.74], [4.46, 5.53, 45.44], [2.22, 3.16, 44.37], [1.18, 4.71, 44.23], [3.27, 6.36, 44.23], [3.26, 3.97, 42.96], [1.18, 2.35, 42.96], [2.22, 5.53, 42.87], [4.46, 3.16, 41.71], [3.23, 6.34, 41.49], [1.21, 4.73, 41.49], [3.45, 3.97, 40.08], [0.99, 2.35, 40.08], [2.22, 5.53, 39.86], [4.46, 3.16, 38.7], [3.42, 6.34, 38.61], [1.02, 4.72, 38.61], [1.02, 2.35, 37.33], [3.42, 3.96, 37.32], [4.46, 5.53, 37.24], [2.22, 3.16, 36.07], [0.99, 4.73, 35.86], [3.45, 6.34, 35.86], [1.21, 2.35, 34.44], [3.23, 3.96, 34.44], [4.46, 5.53, 34.23], [2.22, 3.16, 33.07], [1.18, 4.73, 32.98], [3.26, 6.34, 32.98], [3.24, 4.01, 31.75], [1.2, 2.31, 31.75], [2.19, 5.57, 31.62], [4.46, 3.16, 30.61], [3.16, 6.34, 30.21], [1.17, 4.7, 30.3], [3.46, 4.0, 28.94], [0.98, 2.31, 28.94], [2.16, 5.48, 28.63], [4.46, 3.16, 27.78], [3.14, 6.43, 27.39], [1.13, 4.4, 27.28]], "relaxed_positions_A": [[2.24, 1.49, 7.35], [2.24, 4.84, 7.34], [4.47, 18.99, 7.62], [0.0, 4.73, 9.67], [4.47, 1.6, 9.67], [2.23, 3.17, 9.54], [2.24, 1.58, 11.89], [2.24, 4.75, 11.89], [0.0, 0.0, 11.89], [0.0, 4.75, 14.12], [0.0, 1.58, 14.12], [2.24, 3.17, 14.12], [2.24, 1.58, 16.36], [2.24, 4.75, 16.36], [0.0, 0.0, 16.36], [0.0, 4.75, 18.6], [0.0, 1.58, 18.6], [2.24, 3.17, 18.6], [2.21, 1.58, 20.83], [2.27, 4.75, 20.82], [4.44, 0.05, 20.91], [0.06, 4.74, 23.1], [4.44, 1.64, 23.1], [2.25, 3.18, 23.04], [2.17, 0.99, 25.3], [2.35, 5.25, 25.31], [4.13, 18.04, 25.59], [2.24, 7.82, 7.35], [2.24, 11.17, 7.34], [4.47, 6.33, 7.62], [0.0, 11.06, 9.67], [4.47, 7.93, 9.67], [2.23, 9.5, 9.54], [2.24, 7.91, 11.89], [2.24, 11.08, 11.89], [0.0, 6.33, 11.89], [0.0, 11.08, 14.12], [0.0, 7.91, 14.12], [2.24, 9.5, 14.12], [2.24, 7.91, 16.36], [2.24, 11.08, 16.36], [0.0, 6.33, 16.36], [0.0, 11.08, 18.6], [0.0, 7.91, 18.6], [2.24, 9.5, 18.6], [2.29, 7.93, 20.85], [2.22, 11.11, 20.78], [0.04, 6.29, 20.9], [4.43, 11.12, 23.07], [0.12, 8.05, 23.1], [2.27, 9.6, 22.92], [2.51, 8.36, 25.32], [2.03, 11.14, 25.26], [0.32, 7.25, 25.59], [2.24, 14.16, 7.35], [2.24, 17.5, 7.34], [4.47, 12.66, 7.62], [0.0, 17.4, 9.67], [4.47, 14.26, 9.67], [2.23, 15.83, 9.54], [2.24, 14.25, 11.89], [2.24, 17.41, 11.89], [0.0, 12.66, 11.89], [0.0, 17.41, 14.12], [0.0, 14.25, 14.12], [2.24, 15.83, 14.12], [2.24, 14.25, 16.36], [2.24, 17.41, 16.36], [0.0, 12.66, 16.36], [0.0, 17.41, 18.6], [0.0, 14.25, 18.6], [2.24, 15.83, 18.6], [2.24, 14.21, 20.78], [2.18, 17.4, 20.85], [4.47, 12.66, 20.82], [4.34, 17.28, 23.1], [0.03, 14.21, 23.07], [2.19, 15.72, 22.92], [2.42, 14.13, 25.26], [1.93, 16.9, 25.33], [4.47, 12.65, 25.49], [1.16, 16.33, 48.65], [3.27, 18.46, 48.65], [4.46, 0.78, 48.29], [2.22, 17.39, 47.47], [0.95, 18.87, 47.11], [3.49, 1.68, 47.12], [1.23, 16.56, 45.74], [3.22, 18.24, 45.73], [4.46, 0.78, 45.43], [2.22, 17.4, 44.37], [1.18, 18.95, 44.23], [3.27, 1.61, 44.23], [3.26, 18.21, 42.95], [1.18, 16.59, 42.96], [2.22, 0.78, 42.87], [4.46, 17.4, 41.7], [3.23, 1.58, 41.49], [1.22, 18.97, 41.49], [3.45, 18.21, 40.07], [0.99, 16.59, 40.07], [2.22, 0.78, 39.86], [4.46, 17.4, 38.7], [3.42, 1.59, 38.61], [1.02, 18.96, 38.61], [1.02, 16.59, 37.32], [3.42, 18.21, 37.32], [4.46, 0.78, 37.23], [2.22, 17.4, 36.07], [0.99, 18.97, 35.85], [3.45, 1.58, 35.86], [1.21, 16.59, 34.44], [3.23, 18.21, 34.44], [4.46, 0.78, 34.23], [2.22, 17.4, 33.06], [1.18, 18.97, 32.97], [3.26, 1.59, 32.97], [3.3, 18.21, 31.67], [1.19, 16.59, 31.67], [2.25, 0.75, 31.61], [0.02, 17.38, 30.4], [3.27, 1.61, 30.29], [1.28, 18.97, 30.21], [3.56, 18.37, 28.78], [0.91, 16.62, 28.69], [2.28, 0.84, 28.62], [4.35, 17.6, 27.34], [3.31, 1.92, 27.27], [1.31, 18.87, 27.39], [1.16, 11.59, 48.65], [3.27, 13.71, 48.65], [4.46, 15.02, 48.29], [2.22, 12.65, 47.47], [0.95, 14.13, 47.11], [3.49, 15.92, 47.12], [1.23, 11.81, 45.74], [3.22, 13.49, 45.73], [4.46, 15.02, 45.43], [2.22, 12.65, 44.37], [1.18, 14.2, 44.23], [3.27, 15.85, 44.23], [3.26, 13.46, 42.95], [1.18, 11.84, 42.96], [2.22, 15.03, 42.87], [4.46, 12.65, 41.7], [3.23, 15.83, 41.49], [1.22, 14.22, 41.49], [3.45, 13.46, 40.07], [0.99, 11.85, 40.07], [2.22, 15.03, 39.86], [4.46, 12.65, 38.7], [3.42, 15.83, 38.61], [1.02, 14.22, 38.61], [1.02, 11.84, 37.32], [3.42, 13.46, 37.32], [4.46, 15.03, 37.23], [2.22, 12.65, 36.07], [0.99, 14.22, 35.85], [3.45, 15.83, 35.86], [1.21, 11.84, 34.44], [3.23, 13.46, 34.44], [4.46, 15.03, 34.23], [2.22, 12.65, 33.06], [1.18, 14.22, 32.97], [3.26, 15.84, 32.97], [3.27, 13.46, 31.64], [1.17, 11.85, 31.64], [2.23, 15.01, 31.57], [4.46, 12.65, 30.35], [3.24, 15.87, 30.21], [1.22, 14.24, 30.2], [3.52, 13.53, 28.7], [0.93, 11.78, 28.7], [2.22, 15.08, 28.54], [4.46, 12.65, 27.33], [3.25, 16.05, 27.28], [1.19, 14.09, 27.35], [1.16, 6.84, 48.65], [3.27, 8.96, 48.65], [4.46, 10.27, 48.29], [2.22, 7.9, 47.47], [0.95, 9.38, 47.11], [3.49, 11.18, 47.12], [1.23, 7.06, 45.74], [3.22, 8.74, 45.73], [4.46, 10.27, 45.43], [2.22, 7.9, 44.37], [1.18, 9.45, 44.23], [3.27, 11.1, 44.23], [3.26, 8.71, 42.95], [1.18, 7.1, 42.96], [2.22, 10.28, 42.87], [4.46, 7.9, 41.7], [3.23, 11.08, 41.49], [1.22, 9.47, 41.49], [3.45, 8.71, 40.07], [0.99, 7.1, 40.07], [2.22, 10.28, 39.86], [4.46, 7.9, 38.7], [3.42, 11.08, 38.61], [1.02, 9.47, 38.61], [1.02, 7.09, 37.32], [3.42, 8.71, 37.32], [4.46, 10.28, 37.23], [2.22, 7.9, 36.07], [0.99, 9.47, 35.85], [3.45, 11.08, 35.86], [1.21, 7.1, 34.44], [3.23, 8.71, 34.44], [4.46, 10.28, 34.23], [2.22, 7.9, 33.06], [1.18, 9.47, 32.97], [3.26, 11.09, 32.97], [3.25, 8.72, 31.67], [1.14, 7.1, 31.67], [2.21, 10.29, 31.57], [4.42, 7.93, 30.39], [3.22, 11.07, 30.2], [1.2, 9.44, 30.21], [3.54, 8.69, 28.69], [0.88, 6.94, 28.78], [2.22, 10.23, 28.54], [0.1, 7.7, 27.34], [3.25, 11.22, 27.36], [1.2, 9.25, 27.27], [1.16, 2.09, 48.65], [3.27, 4.21, 48.65], [4.46, 5.52, 48.29], [2.22, 3.15, 47.47], [0.95, 4.63, 47.11], [3.49, 6.43, 47.12], [1.23, 2.31, 45.74], [3.22, 4.0, 45.73], [4.46, 5.53, 45.43], [2.22, 3.15, 44.37], [1.18, 4.7, 44.23], [3.27, 6.36, 44.23], [3.26, 3.96, 42.95], [1.18, 2.35, 42.96], [2.22, 5.53, 42.87], [4.46, 3.16, 41.7], [3.23, 6.33, 41.49], [1.22, 4.72, 41.49], [3.45, 3.96, 40.07], [0.99, 2.35, 40.07], [2.22, 5.53, 39.86], [4.46, 3.15, 38.7], [3.42, 6.34, 38.61], [1.02, 4.72, 38.61], [1.02, 2.34, 37.32], [3.42, 3.96, 37.32], [4.46, 5.53, 37.23], [2.22, 3.15, 36.07], [0.99, 4.72, 35.85], [3.45, 6.33, 35.86], [1.21, 2.35, 34.44], [3.23, 3.96, 34.44], [4.46, 5.53, 34.23], [2.22, 3.16, 33.06], [1.18, 4.72, 32.97], [3.26, 6.34, 32.97], [3.24, 4.01, 31.75], [1.2, 2.3, 31.75], [2.19, 5.57, 31.61], [4.46, 3.16, 30.61], [3.16, 6.33, 30.21], [1.17, 4.7, 30.29], [3.46, 4.0, 28.95], [0.98, 2.31, 28.95], [2.16, 5.47, 28.62], [4.46, 3.16, 27.79], [3.13, 6.43, 27.39], [1.13, 4.39, 27.27]], "largest_force_eV_per_A": 0.033}, "run_times": ["structure search with the learned potential PET-MAD and D3 (273 atoms): 774 s on 16 vCPUs (AMD EPYC).", "r²SCAN+rVV10 potentials and edges of a bulk crystal in our DFT code, 2 runs (3 to 24 atoms): 7 to 8 s each on 16 vCPUs (AMD EPYC).", "HSE06 band edges of a bulk crystal in our DFT code (3 atoms): 5 s on 16 vCPUs (AMD EPYC).", "HSE06 band edges of a bulk crystal in our DFT code (24 atoms): 12 s on 60 vCPUs (AMD EPYC).", "r²SCAN+rVV10 relaxation of a slab in our DFT code, 3 runs (81 to 273 atoms): 82 to 737 s each on 16 vCPUs (Intel Xeon).", "r²SCAN+rVV10 single point of a slab in our DFT code (273 atoms): 688 s on 60 vCPUs (Intel Xeon).", "r²SCAN+rVV10 single point of a slab in our DFT code, 2 runs (81 to 192 atoms): 91 to 185 s each on 16 vCPUs (Intel Xeon)."]}